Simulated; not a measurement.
{"title": "Diffusion of Sn through TiSi, as an interstitial", "series": ["Guests in TiSi, between the sites", "Sn in silicides, between the sites"], "method": "Plane-wave PAW DFT in our DFT code, in a neutral periodic cell of the ideal crystal, of fixed size, at 0 K, with no zero-point energy or spin–orbit coupling. The learned potential PET-MAD-S 1.6 proposed starting structures, and gives none of the values. r²SCAN relaxed them with quicker settings: a 2×2×2 k-mesh, a smearing of 0.2 eV, coarser grids, larger cores for a host's late metals, and plane waves that fade out around 390 eV. r²SCAN's energies are single points at those structures, on a 6×6×5 mesh (interpolated from a coarser one) with that cutoff at 390 eV and a search for lower electronic and magnetic states, and are extrapolated from a smearing of 0.1 eV to none. PBEsol, RPBE and optB86b-vdW gave single points on the coarse mesh, with spin only where r²SCAN has moments and with those structures stretched to each one's own lattice, and take r²SCAN's correction for the mesh.", "search": "The potential found 17 forms and tried 95 paths between them. r²SCAN then made 24 relaxations, screened the saddles that could matter by single points, and made 15 climbing-image elastic bands, from bent starts. No saddle's vibrations were calculated. The search lets the guest push out a host atom that stays near, but adds no other defect to the ideal crystal. This is diffusion through the perfect lattice, while in a real film grain boundaries are often much faster.", "definitions": "The migration barrier is the highest saddle of the lowest path found on which the guest can travel without end, over the defect's lowest form. The highest saddle over the guest's own element is the solution energy plus the barrier. The guest comes from white (β) Sn. A relaxation volume is by how much the defect would swell the crystal at a fixed shape (which the bulk modulus also assumes), and directions are on the conventional cell's three axes.", "known_errors": "Interstitials' barriers in compounds haven't been checked against measurements. In tests, a final mesh 1.6 times as dense moved 9 barriers by 0.01 eV on average (0.4% of their size, and 0.03 eV at most), and 21 vacancies' formation energies by 0.03 eV on average (1.4% of their size, and 0.13 eV at most). Cells of twice the size moved 14 barriers by 0.09 eV on average (3.0% of their size, and 0.39 eV at most), and 12 vacancies' formation energies by 0.07 eV on average (2.3% of their size, and 0.29 eV at most). VASP in our DFT code's place moved 7 barriers by 0.01 eV on average (0.3% of their size, and 0.02 eV at most), and 4 vacancies' formation energies by 0.01 eV on average (0.3% of their size, and 0.02 eV at most). The search can miss a lower path or form. Of 53 routes that a test searched again, twice as hard and with other potentials, 4 ended with a saddle or a resting form over 0.1 eV lower, and 2 with one that much higher, by up to 23% of the barrier. ", "host": {"name": "TiSi", "structure": "FeB type", "space_group": "Pnma (62)", "r²SCAN lattice constants, Å": [6.507, 3.631, 4.99], "r²SCAN bulk modulus, GPa": 155, "supercell": "96 sites, at least 11.91 Å from their images", "formation energy, eV per atom": {"r²SCAN": -0.81, "PBEsol": -0.85, "RPBE": -0.74, "optB86b-vdW": -0.77}, "r²SCAN mean Bader charges, e": {"Ti": 1.26, "Si": -1.26}, "r²SCAN chemical potentials, in eV from the pure elements'": {"Ti-rich": {"Ti": 0.0, "Si": -1.61}, "Si-rich": {"Ti": -1.61, "Si": 0.0}}}, "values": {"migration barrier, eV": {"r²SCAN": 2.35, "PBEsol": 2.24, "RPBE": 2.18, "optB86b-vdW": 2.16}, "solution energy, eV": {"r²SCAN": 5.8, "PBEsol": 5.53, "RPBE": 5.5, "optB86b-vdW": 5.57}, "highest saddle over the guest's own element, eV": {"r²SCAN": 8.15, "PBEsol": 7.77, "RPBE": 7.67, "optB86b-vdW": 7.73}, "directions": "That barrier is for travel along [1 0 0] or any equivalent.", "migration barrier in all three dimensions, eV": {"r²SCAN": 3.05, "PBEsol": 2.95, "RPBE": 2.84, "optB86b-vdW": 2.85}, "with the guest never resting on a host atom's site": {"lowest such form over the lowest of all, eV": {"r²SCAN": 2.51, "PBEsol": 2.47, "RPBE": 2.36, "optB86b-vdW": 2.38}, "migration barrier from that form, eV": {"r²SCAN": 0.63, "PBEsol": 0.65, "RPBE": 0.59, "optB86b-vdW": 0.6}}, "agreement": "r²SCAN, PBEsol, RPBE and optB86b-vdW put the migration barrier from 2.16 to 2.35 eV, a spread of 8% of r²SCAN's value."}, "rates": {"about": "Each is log₁₀ of a rate in s⁻¹, as ν exp(−E/kT) with that functional's energy. ν is 2.6 THz, the frequency in a sine-shaped well of the limiting hop's r²SCAN height, length and mass. That leaves out the entropy and the number of equivalent hops, which can add two or more decades, and an error of 0.1 eV is 0.75 decades at 400 °C.", "one interstitial's passages over the highest saddle": {"100 °C": {"r²SCAN": -19.4, "PBEsol": -17.8, "RPBE": -17.0, "optB86b-vdW": -16.7}, "400 °C": {"r²SCAN": -5.2, "PBEsol": -4.3, "RPBE": -3.9, "optB86b-vdW": -3.7}, "800 °C": {"r²SCAN": 1.4, "PBEsol": 1.9, "RPBE": 2.2, "optB86b-vdW": 2.3}}}, "the lowest form, in r²SCAN": {"form": "The guest is on a site of Si, 0.11 Å from its centre. An atom of Si (3.2 Å from the guest) lies off the sites, 2.31 Å from an atom of Ti.", "guest's nearest atoms' distances, Å": {"Si": [2.55, 2.55, 3.23], "Ti": [2.64, 2.67, 2.67, 2.69, 2.69, 2.94, 3.04]}, "guest's Bader charge, e": -0.9, "guest's Bader volume, Å³": 22.3, "guest's moment, μB": 0.0, "relaxation volume, Å³": 28.3, "atoms around the guest (x y z from it, Å)": "Si -0.65 1.88 -1.59; Si -0.65 -1.88 -1.59; Ti 0.92 0.00 2.47; Ti -1.56 1.90 1.05; Ti -1.56 -1.90 1.05; Ti 1.88 -1.91 -0.23; Ti 1.88 1.91 -0.23; Ti 1.12 0.00 -2.72; Ti -2.75 0.00 -1.31; Si -1.18 0.00 -3.01; Si 3.22 0.00 0.95"}, "the highest saddle, in r²SCAN": {"on a hop in which": "the guest moves 3.21 Å, an atom of Si moves 2.5 Å and an atom of Si moves 2.38 Å", "guest's nearest atoms' distances, Å": {"Si": [2.41, 2.42, 3.03, 3.03], "Ti": [2.41, 2.42, 2.6, 2.67, 2.83]}, "guest's Bader charge, e": -0.88, "guest's Bader volume, Å³": 20.1, "guest's moment, μB": 0.0, "relaxation volume, Å³": 33.0, "atoms around the guest (x y z from it, Å)": "Si 2.39 0.01 -0.34; Ti 0.15 -2.41 -0.08; Ti 0.15 2.41 -0.08; Si -1.94 0.02 -1.46; Ti -2.31 0.01 1.18; Ti 1.19 0.01 2.39; Ti 1.10 0.01 -2.60; Si -0.74 -1.83 2.29; Si -0.74 1.85 2.28; Si -0.76 -1.83 -2.68; Si -0.76 1.85 -2.68; Si 2.59 -1.85 1.19; Si 2.59 1.87 1.19"}, "path": {"about": "Energies here are r²SCAN's with the quicker settings, over form A, which is the lowest with the final ones. These hops can be repeated without end, and each round advances the guest by 3.25 Å along [1 0 0] on average.", "forms": {"A": {"energy, eV": 0.0, "form": "The guest is on a site of Si, 0.11 Å from its centre. An atom of Si (3.2 Å from the guest) lies off the sites, 2.31 Å from an atom of Ti."}, "B": {"energy, eV": 0.07, "form": "The guest is on a site of Si, 0.1 Å from its centre. An atom of Si (4.0 Å from the guest) lies off the sites, 2.32 Å from an atom of Ti."}, "C": {"energy, eV": 0.09, "form": "The guest is on a site of Si, 0.16 Å from its centre. An atom of Si (2.6 Å from the guest) lies off the sites, 2.28 Å from an atom of Ti."}, "D": {"energy, eV": 0.14, "form": "The guest is on a site of Si, 0.12 Å from its centre. An atom of Si (2.5 Å from the guest) lies off the sites, 2.27 Å from an atom of Ti."}, "E": {"energy, eV": 0.03, "form": "The guest is on a site of Si, 0.14 Å from its centre. An atom of Si (3.3 Å from the guest) lies off the sites, 2.32 Å from an atom of Ti."}}, "hops": [{"from": "A", "to": "B", "in which": "an atom of Si moves 2.55 Å", "top, eV": 1.83}, {"from": "B", "to": "C", "in which": "an atom of Si moves 3.4 Å", "top, eV": 1.99}, {"from": "C", "to": "D", "in which": "the guest moves 3.21 Å, an atom of Si moves 2.5 Å and an atom of Si moves 2.38 Å", "top, eV": 2.33}, {"from": "D", "to": "E", "in which": "an atom of Si moves 3.53 Å", "top, eV": 2.23}, {"from": "E", "to": "B", "in which": "an atom of Si moves 2.27 Å and an atom of Si moves 2.26 Å", "top, eV": 0.39}, {"from": "B", "to": "A", "in which": "an atom of Si moves 2.55 Å", "top, eV": 1.83}]}, "run_times": ["r²SCAN relaxation of the perfect supercell, in our DFT code (96 atoms): 67 s on 16 vCPUs (AMD EPYC).", "r²SCAN single points at the full cutoff, on the fine mesh with a search for lower electronic states, and on the coarse mesh, in our DFT code, 8 runs (96 to 97 atoms): 22 to 28 s each on one H100.", "single points in PBEsol, RPBE, optB86b-vdW, in our DFT code, 2 runs (96 to 97 atoms): 13 to 30 s each on one H100.", "relaxations of a reference crystal or molecule in each functional, in our DFT code, 8 runs (2 to 8 atoms): 5 to 53 s each on 8 vCPUs (AMD EPYC).", "a search for forms and paths with the learned potential PET-MAD-S 1.6, which only proposes structures (97 atoms): 1,433 s on 8 vCPUs (AMD EPYC).", "a stretch of the search for the lowest path, which is many r²SCAN relaxations and elastic bands, in our DFT code (97 atoms): 411 s on one H100."]}